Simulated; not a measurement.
{"material": "Fm-3m CeO₂(110) on Pn-3m SiC₂N₄(110)", "family": "junctions of semiconductors and insulators", "design": {"substrate": "SiC2N4", "film": "CeO2", "fit": 1}, "method": "One abrupt interface between two stoichiometric slabs in vacuum, at 0 K, with the film strained to the substrate. Indices are on the axes of each space group's standard setting. Each crystal was relaxed beforehand in r²SCAN+rVV10 in VASP. The learned potential PET-MAD ranked its faces and endings, and with D3 chose the arrangement, and but for magnetic metals and some other magnets set the film's thinning and inner displacements and each slab's far face, which DFT holds as they are. r²SCAN+rVV10 in our DFT code (PAW, 480 eV, dipole correction) relaxed up to 6 Å on each side of the interface, and the same atoms of each slab alone, for up to three pairs of endings. The values are those of the pair with the highest work of separation less the cost of its two cuts, which is the potential's less what the bare slabs gain in DFT. That pair's bare substrate is then looked up in a table, made once beforehand, of the slabs that this library's calculations relaxed for the same cut of that face. The lowest in the same cell and on the same k-mesh is taken, unless one on another mesh, or in a smaller cell that tiles this one, is clearly lower. Any with more paired anions is passed over. Here that gives none that is over 0.05 J/m² lower than the search's own. The bare film is the search's own, and may not be its lowest. The film is then joined to the relaxed bare substrate again, as it is wherever under 0.5 J/m² of work is left. On that build the new cell ends 1.28 J/m² below the first, so it's reported, and its positions from the learned potential are that placing's. The single points of both bare slabs are then that build's too, as are the bulk runs that line the slabs up. HSE06's edges are from an earlier build, and keep the places that they have there against the middle of r²SCAN+rVV10's gap. Band edges are those of the unstrained bulk crystals in HSE06, plus any spin–orbit shift, lined up by the atoms' potentials in each slab's middle, and followed to the interface along any field there. The spin–orbit shifts of CeO₂ are from r²SCAN in VASP.", "check_against_measurements": {"summary": "The valence offsets were compared with published measurements on 103 pairs, whatever face was measured, and the conduction offsets on 40, many of them derived from measured gaps. They were 0.91 and 0.93 eV off (root mean square). Half of the valence offsets were within 0.38 eV, but 19 missed by over 1 eV, and the worst by 3.9 eV. Sorted afterwards, those with a face that is said to be made neutral by a partly filled plane, or with a warning of a field, did no better than predicting no change, and those with a gap of over 6 eV were about 1.2 eV off. The work and the dipole are unchecked. About a fifth of the library was added after this comparison: most of its magnets, ordered alloys and semimetals, every crystal of over 24 atoms, and those with Pr, Nd or a noble gas.", "properties": {"valence offset": {"bar": "missed, with a mean error in a change of 0.92 eV, against a bar of 0.35 and 1.76 for predicting no change", "least_change_taken_as_resolved": "0.95 eV"}, "conduction offset": {"bar": "missed, with a mean error in a change of 0.70 eV, against a bar of 0.35 and 1.42 for predicting no change", "least_change_taken_as_resolved": "0.95 eV"}}}, "known_limit": "Our DFT code often warns that a k-mesh, which is shifted off Γ, lacks the crystal's symmetry. For 107 bulk crystals with that warning, the HSE06 gaps were within 0.1 eV of VASP's. Its effect on the slabs is untested.", "warnings": ["Nothing tests how far the two crystals would react in time, or whether this interface could be grown. Other faces, endings or oxygen contents can give very different values."], "caution": "Some of these results are doubtful; see the notes after them.", "substrate": {"formula": "SiC2N4", "space_group": "Pn-3m", "lattice_lengths_A": [6.639, 6.639, 6.639], "face": "(110)", "cells_in_the_ending": 1, "outer_planes_before_relaxing": "N, C at 1.0 Å, N at 2.0 Å (the cut goes through a plane of N₂, and leaves it partly filled, with N)", "on_the_relaxed_bare_face": "each element's outermost atom lies at a depth of 0.0 Å for N, 0.0 Å for C and 0.7 Å for Si", "hse06_gap_eV": 5.56, "r2scan_rvv10_gap_without_spin_orbit_coupling_eV": 4.79, "spin_orbit_coupling_included": false, "bare_ionisation_energy_eV": null, "bare_electron_affinity_eV": null}, "film": {"formula": "CeO2", "space_group": "Fm-3m", "lattice_lengths_A": [5.422, 5.422, 5.422], "face": "(110)", "cells_in_the_ending": 1, "outer_planes_before_relaxing": "CeO₂, CeO₂ at 1.9 Å", "on_the_relaxed_bare_face": "each element's outermost atom lies at a depth of 0.0 Å for O and 0.1 Å for Ce", "note": "The lattice lengths are the unstrained crystal's, and the bare levels the strained film's.", "hse06_gap_eV": 3.48, "r2scan_rvv10_gap_without_spin_orbit_coupling_eV": 2.26, "spin_orbit_coupling_included": true, "bare_ionisation_energy_eV": 6.09, "bare_electron_affinity_eV": 2.62}, "fit": "3 cells of CeO₂(110) on 1 of SiC₂N₄(110), with [1-1-2] along [001], in 62.3 Å² and 146 atoms; the film is strained by +0.0% and +0.0% in the plane and +0.2% along its normal", "values": {"valence_offset_eV": null, "conduction_offset_eV": null, "work_of_separation_J_per_m2": null, "shortest_distance_across_A": 1.61, "interface_dipole_eV": null, "alignment": null}, "standard_errors": {"valence_offset_eV": null, "conduction_offset_eV": null, "interface_dipole_eV": null}, "definitions": {"valence_offset_eV": "The film's valence edge less the substrate's.", "conduction_offset_eV": "The film's conduction edge less the substrate's.", "work_of_separation_J_per_m2": "The energy to part the interface into two relaxed slabs, with the film still strained.", "shortest_distance_across_A": "The shortest distance between an atom of the substrate and one of the film.", "interface_dipole_eV": "How far joining raises the film's levels against the substrate's, from where a common vacuum level puts them.", "standard_errors": "Rough allowances for tied endings, a field in a slab, charge in r²SCAN's bands or a semimetal's gap on the k-mesh. They aren't statistical, and leave out the method's own error."}, "search": ["SiC₂N₄ ends, before relaxing and in one cell of its face, in N, C at 1.0 Å, N at 2.0 Å (the cut goes through a plane of N₂, and leaves it partly filled, with N)", "CeO₂ ends, before relaxing and in one cell of its face, in CeO₂, CeO₂ at 1.9 Å"], "other_endings": [], "bonding": "shortest distance across 1.61 Å (O–Si, the film's atom first); contacts within 1.17 times their covalent radii and 0.7 Å of both atoms' shortest: O–Si 1.6 per nm² at 1.61 Å, Ce–N 4.8 per nm² at 2.56–2.80 Å, Ce–C 3.2 per nm² at 3.11–3.14 Å", "structure": {"cell_A": [[6.639, 0.0, 0.0], [0.0, 9.39, 0.0], [0.0, 0.0, 50.4]], "symbols": "N C N Si Si C C N N N N N N C C N N Si Si C C N N N N N N C C N N Si Si C C N N N N N N C C N N Si Si C C N N N N N C N Ce O O Ce O O Ce O O Ce O O Ce O O Ce O O Ce O O Ce O O Ce O O Ce O O Ce O O Ce O O Ce O O Ce O O Ce O O Ce O O Ce O O Ce O O Ce O O Ce O O Ce O O Ce O O Ce O O Ce O O Ce O O Ce O O Ce O O Ce O O Ce O O Ce O O", "substrate_atoms": 56, "positions_from_the_learned_potential_A": [[1.83, 4.97, 6.5], [1.46, 5.06, 7.62], [1.13, 5.14, 8.84], [6.59, 5.15, 9.95], [3.69, 0.44, 10.48], [4.73, 7.36, 10.08], [5.07, 2.67, 9.84], [3.88, 8.24, 10.32], [5.46, 6.46, 9.86], [4.66, 1.5, 9.72], [5.55, 3.74, 9.91], [2.43, 1.0, 11.38], [0.52, 5.23, 11.54], [1.7, 0.45, 12.2], [1.46, 4.98, 12.26], [0.97, 0.0, 13.01], [2.35, 4.69, 13.01], [0.0, 0.0, 14.38], [3.32, 4.69, 14.38], [4.98, 2.35, 14.38], [4.98, 7.04, 14.38], [4.29, 3.33, 14.38], [5.67, 1.37, 14.38], [4.29, 6.06, 14.38], [5.67, 8.02, 14.38], [2.35, 4.69, 15.74], [0.97, 0.0, 15.74], [1.66, 4.69, 16.72], [1.66, 0.0, 16.72], [0.97, 4.69, 17.7], [2.35, 0.0, 17.7], [0.0, 4.69, 19.07], [3.32, 0.0, 19.07], [4.98, 7.04, 19.07], [4.98, 2.35, 19.07], [4.29, 8.02, 19.07], [5.67, 6.06, 19.07], [4.29, 1.37, 19.07], [5.67, 3.33, 19.07], [2.34, 9.38, 20.44], [0.95, 4.69, 20.45], [1.56, 0.48, 21.21], [1.86, 4.71, 21.23], [0.76, 0.98, 21.97], [2.78, 4.68, 22.01], [6.56, 0.4, 23.33], [3.61, 5.36, 23.31], [5.12, 2.9, 23.94], [5.06, 7.59, 22.88], [4.44, 3.93, 23.97], [5.8, 1.87, 23.96], [4.88, 6.39, 22.82], [5.25, 8.78, 22.9], [1.08, 8.59, 24.03], [1.76, 7.57, 24.0], [2.45, 6.54, 24.02], [0.91, 8.93, 43.77], [0.96, 1.86, 43.89], [0.85, 6.63, 43.9], [4.23, 8.93, 42.13], [2.01, 8.15, 42.02], [6.45, 0.32, 42.02], [0.91, 8.93, 40.06], [0.91, 1.89, 40.11], [3.12, 0.33, 40.11], [2.02, 5.8, 38.2], [2.02, 8.15, 38.2], [6.44, 0.33, 38.2], [0.91, 8.93, 36.28], [5.34, 8.15, 36.28], [3.12, 0.33, 36.28], [4.23, 8.93, 34.36], [2.02, 8.15, 34.36], [6.44, 0.33, 34.36], [0.91, 8.93, 32.44], [0.91, 1.89, 32.44], [0.91, 6.59, 32.44], [4.23, 8.93, 30.55], [2.02, 8.15, 30.52], [6.44, 0.33, 30.52], [0.91, 8.93, 28.52], [0.9, 1.89, 28.6], [3.13, 0.32, 28.6], [4.23, 8.93, 26.85], [2.07, 8.11, 26.72], [6.38, 0.37, 26.72], [5.33, 5.8, 43.77], [5.39, 8.12, 43.89], [5.27, 3.5, 43.9], [2.02, 5.8, 42.13], [6.44, 5.02, 42.02], [4.24, 6.58, 42.02], [5.33, 5.8, 40.06], [5.34, 8.15, 40.11], [0.9, 6.59, 40.11], [6.44, 2.67, 38.2], [6.44, 5.02, 38.2], [4.23, 6.59, 38.2], [5.34, 5.8, 36.28], [3.12, 5.02, 36.28], [0.91, 6.59, 36.28], [2.02, 5.8, 34.36], [6.44, 5.02, 34.36], [4.23, 6.59, 34.36], [5.34, 5.8, 32.44], [5.34, 8.15, 32.44], [5.34, 3.46, 32.44], [2.02, 5.8, 30.55], [6.44, 5.02, 30.52], [4.23, 6.59, 30.52], [5.33, 5.8, 28.52], [5.33, 8.15, 28.6], [0.91, 6.58, 28.6], [2.01, 5.8, 26.85], [6.5, 4.98, 26.72], [4.17, 6.63, 26.72], [3.12, 2.67, 43.77], [3.17, 4.99, 43.89], [3.06, 0.37, 43.9], [6.44, 2.67, 42.13], [4.23, 1.89, 42.02], [2.02, 3.45, 42.02], [3.12, 2.67, 40.06], [3.12, 5.02, 40.11], [5.33, 3.46, 40.11], [4.23, 8.93, 38.2], [4.23, 1.89, 38.2], [2.02, 3.46, 38.2], [3.12, 2.67, 36.28], [0.91, 1.89, 36.28], [5.34, 3.46, 36.28], [6.44, 2.67, 34.36], [4.23, 1.89, 34.36], [2.02, 3.46, 34.36], [3.12, 2.67, 32.44], [3.12, 5.02, 32.44], [3.12, 0.33, 32.44], [6.44, 2.67, 30.55], [4.23, 1.89, 30.52], [2.01, 3.46, 30.52], [3.12, 2.67, 28.52], [3.12, 5.02, 28.6], [5.34, 3.45, 28.6], [6.44, 2.67, 26.85], [4.28, 1.85, 26.72], [1.96, 3.5, 26.72]], "relaxed_positions_A": [[1.83, 4.97, 6.5], [1.46, 5.06, 7.62], [1.13, 5.14, 8.84], [6.59, 5.15, 9.95], [3.69, 0.44, 10.48], [4.73, 7.36, 10.08], [5.07, 2.67, 9.84], [3.88, 8.24, 10.32], [5.46, 6.46, 9.86], [4.66, 1.5, 9.72], [5.55, 3.74, 9.91], [2.43, 1.0, 11.38], [0.52, 5.23, 11.54], [1.7, 0.45, 12.2], [1.46, 4.98, 12.26], [0.97, 0.0, 13.01], [2.35, 4.69, 13.01], [0.0, 0.0, 14.38], [3.32, 4.69, 14.38], [4.98, 2.35, 14.38], [4.98, 7.04, 14.38], [4.29, 3.33, 14.38], [5.67, 1.37, 14.38], [4.29, 6.06, 14.38], [5.67, 8.02, 14.38], [2.35, 4.69, 15.74], [0.97, 0.0, 15.74], [1.66, 4.69, 16.72], [1.66, 0.0, 16.72], [0.97, 4.69, 17.7], [2.35, 0.0, 17.7], [0.0, 4.69, 19.07], [3.32, 0.0, 19.07], [4.98, 7.04, 19.07], [4.98, 2.35, 19.07], [4.29, 8.02, 19.07], [5.67, 6.06, 19.07], [4.29, 1.37, 19.07], [5.67, 3.33, 19.07], [2.33, 9.41, 20.43], [0.99, 4.65, 20.42], [1.65, 0.44, 21.35], [2.09, 4.85, 20.89], [0.96, 0.87, 22.24], [3.19, 5.02, 21.36], [6.85, 0.41, 23.73], [3.75, 5.44, 22.91], [5.2, 3.15, 23.64], [5.06, 7.85, 23.18], [4.44, 4.12, 23.67], [5.95, 2.21, 23.75], [4.81, 6.78, 22.7], [5.28, 8.95, 23.68], [1.13, 8.11, 23.61], [1.77, 7.12, 23.67], [2.42, 6.04, 23.85], [1.22, 8.77, 43.31], [1.28, 1.7, 43.44], [1.16, 6.47, 43.44], [4.55, 8.77, 41.68], [2.33, 7.99, 41.57], [6.77, 0.15, 41.56], [1.22, 8.77, 39.6], [1.23, 1.73, 39.65], [3.43, 0.16, 39.65], [2.33, 5.64, 37.74], [2.33, 7.99, 37.74], [6.76, 0.16, 37.74], [1.23, 8.77, 35.82], [5.65, 7.99, 35.82], [3.44, 0.16, 35.82], [4.55, 8.77, 33.9], [2.33, 7.99, 33.9], [6.76, 0.16, 33.9], [1.23, 8.77, 31.98], [1.23, 1.73, 31.98], [1.23, 6.42, 31.98], [4.55, 8.78, 30.08], [2.33, 7.98, 30.09], [6.76, 0.14, 30.08], [1.25, 8.74, 28.19], [1.14, 1.66, 28.06], [3.38, 0.14, 28.21], [4.34, 8.72, 26.3], [2.3, 7.96, 26.37], [7.32, 0.68, 25.25], [5.65, 5.64, 43.31], [5.7, 7.96, 43.44], [5.59, 3.34, 43.44], [2.33, 5.64, 41.68], [6.76, 4.86, 41.57], [4.55, 6.41, 41.56], [5.65, 5.64, 39.6], [5.65, 7.99, 39.65], [1.22, 6.42, 39.65], [6.76, 2.51, 37.74], [6.76, 4.86, 37.74], [4.55, 6.42, 37.74], [5.65, 5.64, 35.82], [3.44, 4.86, 35.82], [1.23, 6.42, 35.82], [2.33, 5.64, 33.9], [6.76, 4.86, 33.9], [4.55, 6.42, 33.9], [5.65, 5.64, 31.98], [5.65, 7.99, 31.98], [5.65, 3.29, 31.98], [2.32, 5.62, 30.09], [6.75, 4.84, 30.08], [4.58, 6.48, 30.02], [5.64, 5.67, 28.07], [5.7, 8.13, 27.98], [1.2, 6.41, 28.22], [2.32, 5.61, 26.37], [6.83, 4.89, 26.26], [4.44, 6.5, 26.29], [3.44, 2.51, 43.31], [3.49, 4.83, 43.44], [3.38, 0.21, 43.44], [6.76, 2.51, 41.68], [4.54, 1.73, 41.57], [2.34, 3.28, 41.56], [3.44, 2.51, 39.6], [3.44, 4.86, 39.65], [5.65, 3.29, 39.65], [4.55, 8.77, 37.74], [4.55, 1.73, 37.74], [2.33, 3.29, 37.74], [3.44, 2.51, 35.82], [1.23, 1.73, 35.82], [5.65, 3.29, 35.82], [6.76, 2.51, 33.9], [4.55, 1.73, 33.9], [2.33, 3.29, 33.9], [3.44, 2.51, 31.98], [3.44, 4.86, 31.98], [3.44, 0.16, 31.98], [6.75, 2.52, 30.06], [4.56, 1.73, 30.05], [2.32, 3.26, 30.03], [3.45, 2.49, 28.07], [3.44, 4.86, 28.19], [5.64, 3.36, 28.12], [6.8, 2.64, 26.26], [4.76, 1.47, 26.44], [2.32, 3.34, 26.32]], "largest_force_eV_per_A": 0.044}, "notes_on_the_results": {"warnings": ["The slab of SiC₂N₄ carries a field. The values are less sure for that.", "Alone, the slab of SiC₂N₄ has states deep in its gap, as a face that isn't fully reconstructed does. Its bare levels, the dipole and the work may therefore be far from a real surface's, and so may the line-up where the crystals hardly bond.", "The joined cell has rearranged, moving an atom of N in SiC₂N₄ by 3.9 Å and an atom of O in CeO₂ by 1.2 Å, and another search could end elsewhere.", "The crystals have begun to react or mix, and the values include that. These atoms have lost at least half of their shortest bonds to their own crystal, and are bonded to the other: 1 O of CeO₂ (from Ce to Si).", "Alone, the slab of SiC₂N₄ has rearranged, moving an atom of N by 3.4 Å. Its bare levels are that slab's, and the work is measured against it.", "The comparison with measurements had each search's own bare slabs and joined cell, so it doesn't test a work that is found this way."], "why_null": "Values of bare_ionisation_energy_eV, bare_electron_affinity_eV, valence_offset_eV, conduction_offset_eV, work_of_separation_J_per_m2, interface_dipole_eV and alignment that aren't known to be sound are left out."}, "run_times": ["structure search with the learned potential PET-MAD and D3 (146 atoms): 640 s on 16 vCPUs (AMD EPYC).", "r²SCAN+rVV10 potentials and edges of a bulk crystal in our DFT code (14 atoms): 5 s on 16 vCPUs (AMD EPYC).", "HSE06 band edges of a bulk crystal in our DFT code (14 atoms): 7 s on 16 vCPUs (AMD EPYC).", "r²SCAN+rVV10 potentials and edges of a bulk crystal in our DFT code (3 atoms): 14 s on 16 vCPUs (AMD EPYC).", "HSE06 band edges of a bulk crystal in our DFT code (3 atoms): 74 s on 16 vCPUs (AMD EPYC).", "r²SCAN+rVV10 relaxation of a slab in our DFT code, 4 runs (90 to 146 atoms): 478 to 6,771 s each on 16 vCPUs (AMD EPYC, Intel Xeon).", "r²SCAN+rVV10 single point of a slab in our DFT code, 2 runs (90 to 146 atoms): 245 to 1,444 s each on 16 vCPUs (AMD EPYC).", "r²SCAN+rVV10 relaxation of a slab in our DFT code (56 atoms): 81 s on 16 vCPUs (AMD EPYC).", "r²SCAN+rVV10 single point of a slab in our DFT code (56 atoms): 28 s on 16 vCPUs (AMD EPYC).", "r²SCAN+rVV10 single point of a slab in our DFT code, 2 runs (146 atoms): 275 to 374 s each on 16 vCPUs (Intel Xeon).", "r²SCAN+rVV10 single point of a slab in our DFT code, 2 runs (56 to 90 atoms): 21 to 135 s each on 8 vCPUs (AMD EPYC, Intel Xeon).", "potentials and band edges of a bulk crystal in our DFT code, in r²SCAN+rVV10, 2 runs (3 to 14 atoms): 3 to 6 s each on 16 vCPUs (AMD EPYC).", "search of a film's placings with the learned potential PET-MAD and D3 (146 atoms): 68 s on 16 vCPUs (AMD EPYC).", "r²SCAN+rVV10 relaxation of a slab in our DFT code (146 atoms): 884 s on 16 vCPUs (AMD EPYC).", "HSE06 band edges of SiC₂N₄, at listed points and over the zone, in our DFT code (14 atoms): 13 s on 16 vCPUs (AMD EPYC).", "HSE06 band edges of CeO₂, at listed points and over the zone, in our DFT code (3 atoms): 7 s on 16 vCPUs (AMD EPYC)."]}